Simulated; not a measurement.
{"series": "Wet etching by F⁻, with 3 further water molecules: Si–OSiH₃, with OH or F on the centre", "what_changes": "the number of F groups on the centre", "about": "These values are gathered from the members' own records, and the series may have further members that aren't given here. A pair of members is compared in the methods that have both. The methods disagree on it if two put it in opposite orders, each by more than any stated margin, and it's otherwise too close to tell if one is within that margin. Signs are counted likewise. A percentage is null where the mean size is within the margin. Agreement between methods doesn't show that they're right.", "quantities": [{"quantity": "the free-energy barrier at 25 °C, in kJ/mol, as the largest rise from the separate reactants, their complex or an intermediate", "methods_and_checks": ["Each cluster is a free molecule, whose name gives the bond that breaks after a dash, or as atoms 1 and 2 of its SMILES, and one step's rate isn't a film's etch rate. The functionals' values are def2-TZVPD single points by PySCF 2.15.1, in SMD water unless another continuum is named, on B3LYP-D4's structures, which a learned potential proposed, and with B3LYP-D4's vibrations. Any CCSD(T) is Psi4 1.11's DLPNO, with MP2's correction to the basis limit and ωB97M-V's solvation. The separate reactants are the cluster alone, and the etchant with its waters, each at 1 mol/L but for water, which is pure. Every method's barrier is along the path whose top is the lowest found by ωB97M-V, though it may start from a minimum beside that path, and every method's highest free energy is on that same path, which needn't be the lowest by the other methods. These calculations missed their check against measurements. ωB97M-V's barriers are 13 kJ/mol (17%) off on average for molecules in water, and order 49 of 53 clearly different pairs rightly, but its differences are about as far off as the measured ones are large. Against films' etch rates it's 27 kJ/mol (30%) off for Si, Ge and their compounds, and 44 (54%) too low for metals' oxides. It orders only 24 of 35 clear pairs of films rightly, and wrongly makes nitride faster than silica in dilute HF, and Ge slower than Si in H₂O₂."], "members": [{"member": "Si(OH)₃–OSiH₃", "note": "Associative.", "ωB97M-V": 57.1, "PBE0-D3(BJ)": 58.0, "r²SCAN-D4": 48.9, "LC-ωPBE-D3(BJ)": 68.0, "CCSD(T)": 59.6, "ωB97M-V in C-PCM": 52.3}, {"member": "Si(OH)₂F–OSiH₃", "note": "Associative.", "ωB97M-V": 62.0, "PBE0-D3(BJ)": 58.6, "r²SCAN-D4": 48.8, "LC-ωPBE-D3(BJ)": 72.5, "CCSD(T)": 64.5, "ωB97M-V in C-PCM": 51.3}, {"member": "Si(OH)F₂–OSiH₃", "note": "Associative.", "ωB97M-V": 69.1, "PBE0-D3(BJ)": 67.2, "r²SCAN-D4": 57.9, "LC-ωPBE-D3(BJ)": 65.4, "CCSD(T)": 81.4, "ωB97M-V in C-PCM": 69.2}, {"member": "SiF₃–OSiH₃", "note": "Associative.", "ωB97M-V": 39.6, "PBE0-D3(BJ)": 36.9, "r²SCAN-D4": 26.5, "LC-ωPBE-D3(BJ)": 34.5, "CCSD(T)": 56.2, "ωB97M-V in C-PCM": 42.7}], "agreement": {"margin": 4.0, "all methods": {"on_each_member's_sign": {"agree": 4, "disagree": 0}, "on_each_pair's_order": {"agree": 2, "disagree": 1, "too_close_to_tell": 3}}, "PBE0-D3(BJ) against ωB97M-V": {"on_each_member's_sign": {"agree": 4, "disagree": 0}, "on_each_pair's_order": {"agree": 5, "disagree": 0, "too_close_to_tell": 1}, "mean_difference": -1.77, "mean_absolute_difference_as_percent_of_the_mean_size": 3.9, "mean_absolute_difference_in_changes_between_members_as_percent_of_their_mean_size": 14.7}, "r²SCAN-D4 against ωB97M-V": {"on_each_member's_sign": {"agree": 4, "disagree": 0}, "on_each_pair's_order": {"agree": 5, "disagree": 0, "too_close_to_tell": 1}, "mean_difference": -11.4, "mean_absolute_difference_as_percent_of_the_mean_size": 20.1, "mean_absolute_difference_in_changes_between_members_as_percent_of_their_mean_size": 18.1}, "LC-ωPBE-D3(BJ) against ωB97M-V": {"on_each_member's_sign": {"agree": 4, "disagree": 0}, "on_each_pair's_order": {"agree": 4, "disagree": 1, "too_close_to_tell": 1}, "mean_difference": 3.15, "mean_absolute_difference_as_percent_of_the_mean_size": 13.3, "mean_absolute_difference_in_changes_between_members_as_percent_of_their_mean_size": 66.6}, "CCSD(T) against ωB97M-V": {"on_each_member's_sign": {"agree": 4, "disagree": 0}, "on_each_pair's_order": {"agree": 5, "disagree": 0, "too_close_to_tell": 1}, "mean_difference": 8.48, "mean_absolute_difference_as_percent_of_the_mean_size": 14.9, "mean_absolute_difference_in_changes_between_members_as_percent_of_their_mean_size": 55.8}, "ωB97M-V in C-PCM against ωB97M-V": {"on_each_member's_sign": {"agree": 4, "disagree": 0}, "on_each_pair's_order": {"agree": 5, "disagree": 0, "too_close_to_tell": 1}, "mean_difference": -3.07, "mean_absolute_difference_as_percent_of_the_mean_size": 8.2, "mean_absolute_difference_in_changes_between_members_as_percent_of_their_mean_size": 49.6}}}, {"quantity": "the path's highest free energy above the separate reactants at 25 °C, in kJ/mol", "methods_and_checks": ["Each cluster is a free molecule, whose name gives the bond that breaks after a dash, or as atoms 1 and 2 of its SMILES, and one step's rate isn't a film's etch rate. The functionals' values are def2-TZVPD single points by PySCF 2.15.1, in SMD water unless another continuum is named, on B3LYP-D4's structures, which a learned potential proposed, and with B3LYP-D4's vibrations. Any CCSD(T) is Psi4 1.11's DLPNO, with MP2's correction to the basis limit and ωB97M-V's solvation. The separate reactants are the cluster alone, and the etchant with its waters, each at 1 mol/L but for water, which is pure. Every method's barrier is along the path whose top is the lowest found by ωB97M-V, though it may start from a minimum beside that path, and every method's highest free energy is on that same path, which needn't be the lowest by the other methods. These calculations missed their check against measurements. ωB97M-V's barriers are 13 kJ/mol (17%) off on average for molecules in water, and order 49 of 53 clearly different pairs rightly, but its differences are about as far off as the measured ones are large. Against films' etch rates it's 27 kJ/mol (30%) off for Si, Ge and their compounds, and 44 (54%) too low for metals' oxides. It orders only 24 of 35 clear pairs of films rightly, and wrongly makes nitride faster than silica in dilute HF, and Ge slower than Si in H₂O₂."], "members": [{"member": "Si(OH)₃–OSiH₃", "ωB97M-V": 57.1, "PBE0-D3(BJ)": 58.0, "r²SCAN-D4": 47.3, "LC-ωPBE-D3(BJ)": 68.0, "CCSD(T)": 59.6, "ωB97M-V in C-PCM": 52.3}, {"member": "Si(OH)₂F–OSiH₃", "ωB97M-V": 61.1, "PBE0-D3(BJ)": 58.6, "r²SCAN-D4": 45.9, "LC-ωPBE-D3(BJ)": 72.5, "CCSD(T)": 64.5, "ωB97M-V in C-PCM": 50.4}, {"member": "Si(OH)F₂–OSiH₃", "ωB97M-V": 53.4, "PBE0-D3(BJ)": 58.1, "r²SCAN-D4": 40.5, "LC-ωPBE-D3(BJ)": 58.4, "CCSD(T)": 69.7, "ωB97M-V in C-PCM": 48.1}, {"member": "SiF₃–OSiH₃", "ωB97M-V": 27.0, "PBE0-D3(BJ)": 30.9, "r²SCAN-D4": 24.1, "LC-ωPBE-D3(BJ)": 31.2, "CCSD(T)": 30.1, "ωB97M-V in C-PCM": 32.9}], "agreement": {"margin": 4.0, "all methods": {"on_each_member's_sign": {"agree": 4, "disagree": 0}, "on_each_pair's_order": {"agree": 3, "disagree": 2, "too_close_to_tell": 1}}, "PBE0-D3(BJ) against ωB97M-V": {"on_each_member's_sign": {"agree": 4, "disagree": 0}, "on_each_pair's_order": {"agree": 3, "disagree": 0, "too_close_to_tell": 3}, "mean_difference": 1.75, "mean_absolute_difference_as_percent_of_the_mean_size": 6.0, "mean_absolute_difference_in_changes_between_members_as_percent_of_their_mean_size": 23.2}, "r²SCAN-D4 against ωB97M-V": {"on_each_member's_sign": {"agree": 4, "disagree": 0}, "on_each_pair's_order": {"agree": 4, "disagree": 0, "too_close_to_tell": 2}, "mean_difference": -10.2, "mean_absolute_difference_as_percent_of_the_mean_size": 20.5, "mean_absolute_difference_in_changes_between_members_as_percent_of_their_mean_size": 37.7}, "LC-ωPBE-D3(BJ) against ωB97M-V": {"on_each_member's_sign": {"agree": 4, "disagree": 0}, "on_each_pair's_order": {"agree": 4, "disagree": 0, "too_close_to_tell": 2}, "mean_difference": 7.87, "mean_absolute_difference_as_percent_of_the_mean_size": 15.9, "mean_absolute_difference_in_changes_between_members_as_percent_of_their_mean_size": 25.9}, "CCSD(T) against ωB97M-V": {"on_each_member's_sign": {"agree": 4, "disagree": 0}, "on_each_pair's_order": {"agree": 3, "disagree": 1, "too_close_to_tell": 2}, "mean_difference": 6.33, "mean_absolute_difference_as_percent_of_the_mean_size": 12.7, "mean_absolute_difference_in_changes_between_members_as_percent_of_their_mean_size": 39.3}, "ωB97M-V in C-PCM against ωB97M-V": {"on_each_member's_sign": {"agree": 4, "disagree": 0}, "on_each_pair's_order": {"agree": 3, "disagree": 0, "too_close_to_tell": 3}, "mean_difference": -3.73, "mean_absolute_difference_as_percent_of_the_mean_size": 13.4, "mean_absolute_difference_in_changes_between_members_as_percent_of_their_mean_size": 47.5}}}]}